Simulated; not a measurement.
{"film": "amorphous InGaZnO₄ of low density (5.53 g/cm³)", "defect": "one added O", "series": "Added O atoms in amorphous InGaZnO₄ of low density (5.53 g/cm³), from site to site", "method": "Plane-wave PAW DFT in our DFT code, at the one k-point (¼, ¼, ¼) and at the film's own fixed lattice. r²SCAN found the structures, with the middle of a smooth cutoff at 330 eV in the searches and then at 540 eV. HSE06, DD-PBE0 and HISS are single points at those structures, at 510 eV. DD-PBE0 has 1/ε∞ = 0.292 of exact exchange, by the film's calculated ε∞, and HISS is a double range-separated hybrid. An even number of electrons was relaxed without spin, and then tested for a lower magnetic state in r²SCAN, but in the hybrids only at a peroxide's saddles with a narrow gap. \"HSE06, relaxed\" is no single point, but has each structure converged again in HSE06. At each charge DFT relaxed starting structures about the site. Where a first round of those gave a form of the wanted sort, with an even number of electrons, a learned potential proposed more. The lowest form of that sort was taken, which needn't be the lowest in the cell. Where hops were searched, it then settled, step by step, into any lower minimum that it reaches with its charge kept, either over less than 0.2 eV or, if that minimum is no hop away, by a way no higher than its lowest hop. The film wasn't annealed about it. At −2 the added O is an oxide ion like the rest, and is taken to be the one that is left over when all O are matched to the perfect film's sites by the least movement. At 0 two O are bonded, as a peroxide. The first starts lay within about 3.5 Å of the chosen O, and were followed wherever they relaxed to. The charge −1, which has one hole within 4.2 Å of the added O, was searched from their forms. A single hole counts as trapped if two atoms have at least 0.45 of its spin in r²SCAN, by Hirshfeld's moments. r²SCAN tends to spread a hole, and to distort the film too little about it. It may find none where a hybrid would, and the hybrids' single points may bind one too weakly. That, or a missed form, would make the correlation energy U too low. So a hole was also relaxed in HSE06 directly, with the metals pushed back from one O near the defect, and the spin set there. It began from r²SCAN's lowest minimum, or from the form with no hole, and r²SCAN's starts may include its result. In \"HSE06, relaxed\", levels and comparisons between sites take the lower of the two forms, unless that hole went over 4.2 Å away. Where it's over 0.1 eV the lower, those comparisons leave out the other methods' values that involve this charge, as a film's means always do. They leave out those values in every method where HSE06's hole didn't stay at the defect, and r²SCAN's lies over 0.2 eV above one that spread or went elsewhere. A hop moves the defect by over 1.5 Å, or changes which anions are bonded to each other. It keeps its charge all the way, and in r²SCAN has a barrier back of at least 0.15 eV. Ways on which the charge leaves for a band weren't aimed at, and don't count. An oxide ion often moves by pushing on the next, so any O within 3 Å of it may make that move. But where the spare's own place moves no more than 1.5 Å, it's called a rearrangement, and isn't ranked among the ion's hops. A peroxide's paths were searched without spin, so a lower one on which its two holes part would be missed. A hop's barrier is r²SCAN's highest saddle over the start, with no zero-point energy or correction for images. Where it has several, those within 0.1 eV of that one were tested too, and some lower ones, as where its prefactor is large. So was every saddle at which a peroxide's bond is over 1.6 Å long, or shared with a third O, as the hybrids raise those. Its rate adds the waiting time over any of them that lengthens the wait by a quarter or more in some method. An untested one may still be the slowest. A rate is along that one way, and counts no time in any minimum but the start. A hop's end may fall further. A single hop may be undone, so these aren't the activation energies of diffusion. Climbing-image nudged elastic bands (NEBs) ran towards the likeliest neighbouring minima. A saddle was sought at each hump, and any that converged was relaxed down both sides, until saddles, or NEBs with no hump, joined the two ends, or a few rounds had run. The lowest hops found are given, with each sort of end in turn. Rates are from harmonic transition-state theory with quantum modes and no thermal expansion, times Skodje and Truhlar's tunnelling factor for a parabolic barrier. A prefactor is one saddle's rate divided by exp(−barrier/kT), so it includes the zero-point energy, which the barrier leaves out. Every method's rate has r²SCAN's prefactor, in which any other mode within 15 cm⁻¹ of zero counts as 15. The modes are the whole cell's, at the lower cutoff. Structures and charges are r²SCAN's. A way that was still unjoined after a few rounds of NEBs was dropped, unless those put it under every joined hop, in which case more were run. In, Ga and Zn count as bonded to O, F or N within 2.65, 2.35 and 2.5 Å, and to Cl within 0.35 more. Two anions are bonded within 2.1 Å, or 2.3 with Cl. A metal's count of O leaves out an added O₂. Its bond to O is broken or made if it passes that length by 0.15 Å on both sides.", "film's_making": "The film is modelled by 8 cubic, periodic and stoichiometric cells of 168 atoms, with no surface and no hydrogen of their own. A learned potential cooled each from a melt, at 10 K/ps from 1,900 to 700 K, in a swollen box that it then released, which left it less dense, with wider voids. r²SCAN relaxed the cells to zero pressure, though a cube keeps a shear stress of about 1 GPa, and aged them: it put a vacancy (neutral, and +2) or a proton at each O, or a hydride beside each metal atom, relaxed, undid that and relaxed again, and kept any form that was over 0.04 eV lower with no O–O or metal–metal bond. A wider search can still find lower ones. A sputtered or ALD film isn't made so, and its structure may differ.", "known_errors": "At 14 sites of seven such defects in two compositions, r²SCAN's search was repeated with about twice the starts and paths. Two, of F and Cl in an O's place, found lower starts and hadn't ended. Of the others' 14 lowest barriers, eight stayed within 0.05 eV, and six fell, by 3 to 23%, so a lower hop is often missed. Converged again in cells four times as large, in r²SCAN at the lower cutoff, 13 barriers moved by 0.06 eV (root mean square; 4% of their mean), and one of them by about 20%. Another, which moves 26 atoms, didn't converge there. At the same structures, 94 r²SCAN barriers, none of them O₂'s, differed in VASP by 0.05 eV (root mean square; 4% of their mean), and the oxide ion's by 9%. Against the RPA at the same structures, 131 barriers of F, Cl, N₂ and the oxide ion differed by 8% in r²SCAN, 4% in HSE06, 5% in DD-PBE0 and 14% in HISS (root mean squares, over their mean of 1.3 eV). But 31 of a peroxide were on average 5% under the RPA's in r²SCAN, and 28% over it in HSE06, 33% in DD-PBE0 and 55% in HISS. These defects' prefactors weren't tested, and nor was the harmonic approximation.", "lab_check": "We know of no measured barrier or rate that is surely this defect's, so these values are unchecked.", "cell": {"atoms": "In24 Ga24 Zn24 O96", "side_Å": 12.94, "film's_density_g/cm³": 5.53}, "site": "cell 2, site 116, an O that was chosen at random, apart from its cell's others", "charges": [{"charge": "−2", "start": {"it_is": "an oxide ion", "its_anions": [{"atom": "O", "its_metals_(and_how_many_O_each_has)": "Zn at 1.95 Å (5 O), Zn at 1.97 Å (5 O), In at 2.12 Å (6 O), In at 2.23 Å (6 O)", "Bader_charge_e": -1.29}]}, "other_charges'_lowest_forms,_with_electrons_at_the_conduction_edge": {"0": {"away_Å": 5.1, "over_this_start,_with_that_move_but_no_barrier_eV": {"r²SCAN": 1.96, "HSE06": 2.19, "DD-PBE0": 3.11, "HISS": 2.9, "HSE06, relaxed": 2.25}}, "−1": {"away_Å": 0.1, "over_this_start,_with_that_move_but_no_barrier_eV": {"r²SCAN": 0.62, "HSE06": 1.32, "DD-PBE0": 1.89, "HISS": 1.99, "HSE06, relaxed": 1.25}}}, "search": "85 relaxations at neighbouring places, 59 NEBs and 58 saddles, some of which may be the same", "hops": [{"hop": "the spare oxide ion moves on", "the_spare's_place_moves,_whichever_O_takes_it,_by_Å": 4.59, "saddles_on_the_way": 3, "film's_change": {"furthest_move": "O by 2.91 Å", "move_over_0.5_Å": "6 O, 2 In and 1 Zn", "bonds_broken": "2 In–O, 2 Ga–O and 5 Zn–O", "bonds_made": "1 In–O, 2 Ga–O and 5 Zn–O"}, "saddle": {"its_unstable_mode_moves_most": "O", "moving_O's_metals": "Zn at 1.89 Å (4 O), In at 2.25 Å (6 O), Zn at 2.47 Å (5 O)", "atoms_within_3.5_Å_of_the_moving_O_xyz": "O 0.00 0.00 0.00; Zn 1.29 -0.07 1.38; In -0.80 -2.10 0.18; Ga -0.43 -0.41 -2.32; Zn -0.50 2.17 1.07; O -2.20 -0.95 -1.06; O 0.34 -2.02 -1.68; Ga -2.49 0.87 -0.74; O -1.34 1.25 -2.21; O -2.33 1.35 1.02; O 1.45 1.98 1.53; O -1.54 -1.40 2.01; O 2.69 -1.34 1.08; O 1.75 2.21 -1.77; Ga -2.48 0.14 2.37", "imaginary_wavenumber_cm⁻¹": 100}, "end": {"it_is": "an oxide ion", "its_anions": [{"atom": "O", "its_metals_(and_how_many_O_each_has)": "Zn at 1.84 Å (4 O), Zn at 1.94 Å (5 O), In at 2.40 Å (6 O)", "Bader_charge_e": -1.27}]}, "end_over_the_start_eV": {"r²SCAN": 0.98, "HSE06": 1.06, "DD-PBE0": 1.11, "HISS": 1.19, "HSE06, relaxed": 1.07}, "barrier_eV": {"r²SCAN": 1.3, "HSE06": 1.35, "DD-PBE0": 1.4, "HISS": 1.55, "HSE06, relaxed": 1.35}, "barrier's_range_across_methods": {"eV": 0.25, "percent_of_their_mean": 18}, "zero-point_change_eV": -0.02, "other_saddles_that_slow_it": [{"over_r²SCAN's_highest_eV": {"r²SCAN": -0.03, "HSE06": -0.06, "DD-PBE0": -0.06, "HISS": -0.05}, "imaginary_wavenumber_cm⁻¹": 89, "zero-point_change_eV": -0.03, "prefactor_THz": {"100 °C": 8.8, "250 °C": 8.0, "400 °C": 7.6}}], "rates": {"100 °C": {"prefactor_THz": 13.0, "log10_of_the_rate_per_second": {"r²SCAN": -4.6, "HSE06": -5.3, "DD-PBE0": -6.0, "HISS": -7.9, "HSE06, relaxed": -5.2}, "range_in_decades": 3.3}, "250 °C": {"prefactor_THz": 12.0, "log10_of_the_rate_per_second": {"r²SCAN": 0.3, "HSE06": -0.1, "DD-PBE0": -0.6, "HISS": -2.0, "HSE06, relaxed": -0.1}, "range_in_decades": 2.3}, "400 °C": {"prefactor_THz": 12.0, "log10_of_the_rate_per_second": {"r²SCAN": 3.1, "HSE06": 2.7, "DD-PBE0": 2.4, "HISS": 1.3, "HSE06, relaxed": 2.8}, "range_in_decades": 1.8}}, "notes": ["Its rates count the other saddle given too, while the barrier and the prefactor beside them are those of r²SCAN's highest alone. A height over it is from single points at both saddles, as the search left them, with spin tested only at a narrow gap. Relaxed HSE06 takes HSE06's."]}, {"hop": "the spare oxide ion moves on", "the_spare's_place_moves,_whichever_O_takes_it,_by_Å": 4.12, "saddles_on_the_way": 2, "film's_change": {"furthest_move": "O by 2.28 Å", "move_over_0.5_Å": "4 O and 1 Zn", "bonds_broken": "2 In–O, 1 Ga–O and 4 Zn–O", "bonds_made": "1 In–O, 1 Ga–O and 3 Zn–O"}, "saddle": {"its_unstable_mode_moves_most": "O", "moving_O's_metals": "Zn at 2.12 Å (5 O), In at 2.15 Å (6 O), In at 2.18 Å (5 O), Zn at 2.33 Å (5 O)", "atoms_within_3.5_Å_of_the_moving_O_xyz": "O 0.00 0.00 0.00; Zn 2.09 -0.12 0.31; In -1.87 -0.24 -1.02; In 0.24 2.14 -0.34; Zn -0.32 -2.00 1.17; O 1.30 1.43 1.53; O -1.14 -2.20 -0.60; Ga -0.07 0.77 2.57; O -1.70 1.85 -1.07; O 2.31 -0.73 -1.49; O -1.06 -0.86 2.50; In 0.66 -2.00 -1.95; O 1.79 -1.59 1.68; O 1.15 1.82 -2.19; O -0.74 -0.69 -2.96; O -3.40 0.25 0.56", "imaginary_wavenumber_cm⁻¹": 93}, "end": {"it_is": "an oxide ion", "its_anions": [{"atom": "O", "its_metals_(and_how_many_O_each_has)": "Zn at 2.00 Å (5 O), In at 2.10 Å (6 O), Zn at 2.10 Å (5 O), In at 2.18 Å (6 O)", "Bader_charge_e": -1.3}]}, "end_over_the_start_eV": {"r²SCAN": 0.64, "HSE06": 0.68, "DD-PBE0": 0.71, "HISS": 0.75, "HSE06, relaxed": 0.68}, "barrier_eV": {"r²SCAN": 1.33, "HSE06": 1.41, "DD-PBE0": 1.46, "HISS": 1.59, "HSE06, relaxed": 1.4}, "barrier's_range_across_methods": {"eV": 0.26, "percent_of_their_mean": 18}, "zero-point_change_eV": -0.02, "rates": {"100 °C": {"prefactor_THz": 4.7, "log10_of_the_rate_per_second": {"r²SCAN": -5.4, "HSE06": -6.3, "DD-PBE0": -7.0, "HISS": -8.8, "HSE06, relaxed": -6.3}, "range_in_decades": 3.5}, "250 °C": {"prefactor_THz": 4.3, "log10_of_the_rate_per_second": {"r²SCAN": -0.2, "HSE06": -0.9, "DD-PBE0": -1.4, "HISS": -2.7, "HSE06, relaxed": -0.9}, "range_in_decades": 2.5}, "400 °C": {"prefactor_THz": 4.2, "log10_of_the_rate_per_second": {"r²SCAN": 2.6, "HSE06": 2.1, "DD-PBE0": 1.7, "HISS": 0.7, "HSE06, relaxed": 2.1}, "range_in_decades": 1.9}}}], "barriers_of_the_other_hops_that_were_found,_in_r²SCAN_at_the_lower_cutoff_eV": [1.37, 1.61], "notes": ["While its hops were searched, it settled 0.56 eV under the first search's lowest form, in r²SCAN, and they start from there.", "In r²SCAN, HSE06 and relaxed HSE06, another charge's lowest form lies under the top of every hop that was found, so it may sooner change its charge. Doing so in place may take more."]}, {"charge": "0", "start": {"it_is": "a peroxide ion", "bonds": ["O–O at 1.466 Å"], "its_anions": [{"atom": "O", "its_metals_(and_how_many_O_each_has)": "Zn at 1.89 Å (4 O), In at 2.10 Å (6 O)", "Bader_charge_e": -0.71}, {"atom": "O", "its_metals_(and_how_many_O_each_has)": "Ga at 1.88 Å (4 O), Zn at 2.13 Å (5 O)", "Bader_charge_e": -0.68}]}, "other_charges'_lowest_forms,_with_electrons_at_the_conduction_edge": {"−1": {"away_Å": 5.0, "over_this_start,_with_that_move_but_no_barrier_eV": {"r²SCAN": -1.34, "HSE06": -0.87, "DD-PBE0": -1.22, "HISS": -0.91, "HSE06, relaxed": -1.0}}, "−2": {"away_Å": 5.1, "over_this_start,_with_that_move_but_no_barrier_eV": {"r²SCAN": -1.96, "HSE06": -2.19, "DD-PBE0": -3.11, "HISS": -2.9, "HSE06, relaxed": -2.25}}}, "search": "36 relaxations at neighbouring places, 21 NEBs and 24 saddles, some of which may be the same", "hops": [{"hop": "the O–O bond passes to another pair of O", "saddles_on_the_way": 1, "film's_change": {"furthest_move": "O by 1.79 Å", "move_over_0.5_Å": "3 O and 1 In", "bonds_broken": "1 In–O", "bonds_made": "1 In–O and 1 Zn–O"}, "saddle": {"its_unstable_mode_moves_most": "O", "bonds": ["O–O at 1.860 Å", "O–O at 1.921 Å"], "its_anions": [{"atom": "O", "its_metals_(and_how_many_O_each_has)": "Ga at 1.94 Å (5 O), Zn at 1.97 Å (5 O)", "Bader_charge_e": -1.0}, {"atom": "O", "its_metals_(and_how_many_O_each_has)": "Zn at 1.93 Å (4 O), In at 2.09 Å (5 O)", "Bader_charge_e": -0.63}, {"atom": "O", "its_metals_(and_how_many_O_each_has)": "Ga at 1.81 Å (4 O), Zn at 1.98 Å (5 O)", "Bader_charge_e": -1.04}], "moving_O's_metals": "Zn at 1.93 Å (4 O), In at 2.09 Å (5 O)", "atoms_within_3.5_Å_of_the_moving_O_xyz": "O 0.00 0.00 0.00; O -0.55 1.38 1.12; O -0.07 -1.45 -1.26; Zn 0.77 0.98 -1.47; In 1.42 -0.59 1.41; O -2.66 -0.35 -0.23; Zn -1.78 -0.71 -1.92; Ga -2.43 1.33 0.63; O 2.65 1.01 0.87; O -0.69 0.98 -2.75; O 0.28 -2.47 1.92; O 1.35 2.85 -1.18; Zn 1.88 2.73 0.73; Ga 1.17 -2.09 -2.41; Zn -0.80 1.26 3.06", "imaginary_wavenumber_cm⁻¹": 311}, "end": {"it_is": "a peroxide ion", "bonds": ["O–O at 1.448 Å"], "its_anions": [{"atom": "O", "its_metals_(and_how_many_O_each_has)": "Ga at 1.97 Å (5 O), Zn at 1.98 Å (5 O)", "Bader_charge_e": -0.72}, {"atom": "O", "its_metals_(and_how_many_O_each_has)": "Zn at 2.04 Å (5 O), In at 2.09 Å (6 O)", "Bader_charge_e": -0.68}]}, "end_over_the_start_eV": {"r²SCAN": 0.37, "HSE06": 0.39, "DD-PBE0": 0.4, "HISS": 0.49, "HSE06, relaxed": 0.38}, "barrier_eV": {"r²SCAN": 1.1, "HSE06": 1.53, "DD-PBE0": 1.65, "HISS": 1.98, "HSE06, relaxed": 1.51}, "barrier's_range_across_methods": {"eV": 0.88, "percent_of_their_mean": 57}, "zero-point_change_eV": -0.05, "rates": {"100 °C": {"prefactor_THz": 21.0, "log10_of_the_rate_per_second": {"r²SCAN": -1.5, "HSE06": -7.3, "DD-PBE0": -9.0, "HISS": -13.4, "HSE06, relaxed": -7.1}, "range_in_decades": 11.9}, "250 °C": {"prefactor_THz": 17.0, "log10_of_the_rate_per_second": {"r²SCAN": 2.6, "HSE06": -1.5, "DD-PBE0": -2.7, "HISS": -5.8, "HSE06, relaxed": -1.3}, "range_in_decades": 8.5}, "400 °C": {"prefactor_THz": 15.0, "log10_of_the_rate_per_second": {"r²SCAN": 4.9, "HSE06": 1.7, "DD-PBE0": 0.8, "HISS": -1.6, "HSE06, relaxed": 1.9}, "range_in_decades": 6.6}}}], "barriers_of_the_other_hops_that_were_found,_in_r²SCAN_at_the_lower_cutoff_eV": [1.17, 1.24, 1.41, 2.0], "notes": ["r²SCAN's search also met a minimum 0.52 eV under the start, with the defect 3.2 Å away and 3 of the atoms moved by over 0.5 Å.", "In r²SCAN, HSE06, DD-PBE0, HISS and relaxed HSE06, another charge's lowest form lies under the top of every hop that was found, so it may sooner change its charge in a film that has free electrons. Doing so in place may take more."]}], "note_on_the_runs": "A run of rough relaxations has up to four, with the time of all and the steps of the longest.", "run_times": ["rough r²SCAN relaxations of a search, in our DFT code, 33 runs (169 atoms): 336 to 2,853 s each on 4 vCPUs (AMD EPYC, Intel Xeon).", "rough r²SCAN bands, with their saddles and descents, in our DFT code, 80 runs (169 atoms): 196 to 6,946 s each on 4 vCPUs (AMD EPYC, AMD EPYC 9755, Intel Xeon).", "r²SCAN saddle search and single point, in our DFT code, 3 runs (169 atoms): 326 to 900 s each on 8 vCPUs (AMD EPYC 9755, Intel Xeon).", "single points in HSE06, DD-PBE0, HISS, with the search for lower states, in our DFT code, 6 runs (169 atoms): 38 to 54 s each on one H100.", "HSE06 saddle search and single point, in our DFT code, 3 runs (169 atoms): 29 to 32 s each on one H100.", "r²SCAN relaxation and single point, in our DFT code, 3 runs (169 atoms): 227 to 381 s each on 8 vCPUs (AMD EPYC, AMD EPYC 9755, Intel Xeon).", "HSE06 relaxation and single point, in our DFT code, 2 runs (169 atoms): 23 to 27 s each on one H100.", "the whole cell's rough r²SCAN force constants, by finite differences, in our DFT code, 6 runs (169 atoms): 173 to 195 s each on one H100.", "HSE06 relaxation and single point, in our DFT code (169 atoms): 490 s on 16 vCPUs (AMD EPYC).", "the whole cell's rough r²SCAN force constants, by finite differences, in our DFT code (169 atoms): 16,350 s on 4 vCPUs (Intel Xeon).", "single points in r²SCAN, HSE06, DD-PBE0, HISS, with the search for lower states, in our DFT code, 3 runs (169 atoms): 40 to 41 s each on one H100."]}